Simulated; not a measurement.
{"formula": "K2IrH2F8", "space_group": "P2_1/c", "property": "magnetic ground state among collinear orders", "method": {"name": "r²SCAN", "program": "The DFT code, and the DFT code for spin–orbit coupling, in r²SCAN's locally collinear form", "known_error": "On insulators without a U in our tests, it told rightly whether a magnet has a net moment or is an antiferromagnet in 124 of 135, missed measured ordered moments by 0.4 μB on average, and gave an order to 9 of 22 that really have none. Its competing phases and elements may have used any of our builds. Put on one zero, their energies agreed within 0.13 meV per atom in nine of ten, but about one magnetic run in fifty ended in another state."}, "notes": ["The moments are spins alone, and a site's is that within a sphere whose radius is about 0.4 of its atom's shortest bond. That holds only a third to three quarters of a 4d or 5d ion's spin.", "A label such as F2 counts that element's sites, in the structure's order.", "The values with spin–orbit coupling rest on a further run, with no atom moved and the spins started along c. All the others leave it out.", "The magnetic orders were compared without spin–orbit coupling, which is strong on Ir, and can change which is lowest."], "caution": "Some of these results are doubtful; see the notes after them.", "structure": {"cell": {"a": 5.325, "b": 8.054, "c": 8.59, "beta": 92.15}, "sites": [["K", "4e", 0.4241, 0.1852, 0.7081], ["Ir", "2a", 0, 0, 0], ["H", "4e", 0.1402, 0.6649, 0.0547], ["F", "4e", 0.0924, 0.2365, 0.9623], ["F", "4e", 0.1792, 0.005, 0.1989], ["F", "4e", 0.2991, 0.5679, 0.3997], ["F", "4e", 0.3035, 0.6116, 0.0628]], "relaxed_in": "r²SCAN", "starting_structure": "a guess, made by putting other elements into another crystal's structure, and relaxing or resizing it with learned potentials"}, "values": {"magnetic_order": "ferromagnetic", "kind_of_order_is_decided_in_this_method": false, "net_moment_μB_per_formula_unit": 1.0, "magnetisation_T": 0.063, "site_moments_μB": {"Ir": 0.5, "F2": 0.06, "F3": 0.07}, "with_spin_orbit": {"sizes_of_spin_moments_μB": {"Ir": 0.24}, "net_spin_moment_μB_per_formula_unit": 0.15}, "without_it_on_the_same_k_points": {"sizes_of_spin_moments_μB": {"Ir": 0.51}, "net_spin_moment_μB_per_formula_unit": 1.0}, "list_of_orders": [{"order": "parallel spins", "energy_meV_per_magnetic_atom": 0}, {"order": "spins opposed in none of the Ir–Ir pairs at 5.32 Å and half at 5.89 Å", "energy_meV_per_magnetic_atom": 0.0}, {"order": "spins opposed in none of the Ir–Ir pairs at 5.32 Å and all at 5.89 Å", "energy_meV_per_magnetic_atom": 0.1}, {"order": "spins opposed in all of the Ir–Ir pairs at 5.32 Å and none at 5.89 Å", "energy_meV_per_magnetic_atom": 0.1}]}, "ground_state": {"method": "r²SCAN", "program": "The DFT code, and the DFT code for spin–orbit coupling, in r²SCAN's locally collinear form", "energy_above_hull_meV_per_atom": 0}, "notes_on_the_results": {"notes": ["By their coarse meshes of k-points, the list's energies can be several meV off.", "The lowest orders that were compared lie within 1 meV per magnetic atom of each other, so in this method the crystal would order only below about 10 K, if at all, unless other pairs of spins couple more strongly.", "The magnetic order is undecided, since the lowest states are too close to rank with confidence. One of them has opposed spins and no net moment, and the values are for another.", "This is the lowest state found from seven collinear starts. The list's distances and energies, per Ir, are from rougher runs with fewer k-points, on the structure relaxed from parallel spins. In the rougher runs, an opposed order at +0.1 meV per Ir has a gap in r²SCAN that is 0.06 eV wider than parallel spins'. The list leaves out further states, from +0.1 up.", "Without a U, the gap in r²SCAN of a compound with moments on an open d shell can be several times too narrow.", "The two runs' gaps are 0.87 eV with the coupling and 0.85 eV without it, and the gap that is given adds that change to the ground state's own. With the coupling, single spins ended up to 81° from their starting order and axis, so its changes include that.", "With spin–orbit coupling, Ir's spin density can point many ways within each atom, and r²SCAN has no unique form for that. The run with it takes the locally collinear form, which follows the spin's direction at each point. The gap and Ir's spin can depend strongly on that choice, and on the code. The projected form, which is the DFT code's default and takes only the spin along one axis, tends to give narrower gaps, and the multicollinear form wider ones. None is known to be the most accurate.", "The integral of the spin density's size, whatever its direction, is 1.09 μB per formula unit with the coupling and 1.08 without it."]}}